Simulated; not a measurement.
{"property": "local vibrational modes of a defect", "host": "zinc-blende InP", "formula": "InP", "defect": "P on a site of In paired with an interstitial H", "symbol": "P_In–H_i", "charge": "+1", "space_group_of_the_host": "F-43m", "series": ["Local modes of an interstitial H paired with another defect, in zinc-blende InP", "Local modes of P_In–H_i in zinc-blende InP, by charge", "Local modes of P_In–H_i(+1) across hosts"], "method": "Every value is calculated by DFT, and not measured, in the plane-wave PAW program VASP 6.6.1, and is in the meta-GGA r²SCAN unless it's under another method's name. The cell has 64 sites, on the lattice of r²SCAN in our DFT code, with a shifted 2×2×2 k-mesh, a cutoff of 500 eV and the PAW files H_GW, In_d and P_GW. Its charge has a uniform background, and its forces no correction for that. Each run began with a rough one in PBEsol, from neutral atoms, whose mismatch in charge can set off a BRMIX warning there. The form and spin that it starts from were the lowest at this charge in HSE06, in a search of many sites, shapes and spins in our DFT code, on an earlier build, in which this charge is stable for some Fermi levels. That leaves out states whose carrier spreads into the host's bands. Such a search misses a lower form in about 4% of cases. r²SCAN relaxed that start, and moved each light atom (H#2 and P#1) by ±0.02 Å along three axes. The other force constants began as the perfect supercell's in r²SCAN, with guessed springs for new bonds. Those that a local mode needs were then calculated, by further moves along it, until at least 95% of it lay along calculated moves. That analysis is by our own code. To compare methods, r²SCAN, the screened hybrid HSE06 and the GGAs PBEsol and RPBE were each set to relax the defect in a cell of 64 sites with one k-point, and to move it there along the highest of those modes, up to three (only the highest of a degenerate set), allowing for a small change in their shape. All keep that one lattice. Each method's own would change its values. A stretch's anharmonic levels solve Schrödinger's equation on r²SCAN's curve along that mode alone. That leaves out its coupling to bends, rotation and the neighbours' own motion, which matters most for H between two atoms or in a strong hydrogen bond. There is no dispersion term, spin–orbit coupling, temperature or zero-point expansion of the lattice.", "lab_check": "For modes of H, r²SCAN passed a check against 43 measured lines, mostly stretches, in Si, Ge, III–V and II–VI compounds and oxides. Taking the anharmonic fundamental where one is given, it was 3.3% off on average and 12% at worst, and its changes between defects in one host were 15% off, with the right sign in all 61 that were over 3%. Ten of those stretches have only a harmonic value, which was 5% too high on average. With the same anharmonic shifts, HSE06 was about 4% off (mostly too high), PBEsol 6% (mostly too low) and RPBE 3%. For modes of heavier atoms, r²SCAN passed a check against 45 measured lines in semiconductors, with none in an oxide. It found no mode for one. Its harmonic values of the rest were 2.0% off on average and 9% at worst, and its changes between defects in one host were 8% off, with the right sign in 269 of the 270 that were over 3%. HSE06 was about 2% off, and PBEsol and RPBE 3 to 4% too low. Over both H and heavier atoms, 45 isotope shifts were 4.6% off. Most of the measured lines were read in abstracts, reviews and tables, and no mode in a gap of the host's bands was among them.", "known_error": "No larger cell was tried in this host. In silicon, a cell of this size with this k-mesh mostly gave wavenumbers up to 3% lower than one of 216 sites, and another structure for H beside Pt or Ag. Harder PAW files at 950 eV changed 115 defects' modes by 0.5% on average and 7% at most. Moving every atom changed three defects' by at most 0.2%. A mode near a band's edge can count as local in one cell and not in another, and one can be missed if it's weakly localised, above all in a gap, or if it lies mostly on a displaced neighbour. Under 1,000 cm⁻¹ HSE06's values, which come from its forces, are now and then rough. ", "definitions": "A local mode here lies outside the perfect crystal's phonon bands (over 1% above their top, or in a gap and 2.5% clear of them), and has at least 30% of its kinetic energy on the light atoms and their neighbours. The defect's other atoms may have modes of their own, which are given apart, and only where they were calculated and lie over 2% above the bands. The point group is that of the atoms within about 3 Å of the defect, to 0.05 Å. Modes that it makes degenerate are given as one, at their mean, since the cell's shape and its k-points can split them, and can lower the point group too. Wavenumbers are harmonic unless they're called anharmonic, and are for each element's commonest isotope. Whether a mode shows in infrared absorption or Raman scattering isn't calculated. A light atom's force constants and own wavenumbers are with every other atom held, along its three principal axes, and aren't lines of a spectrum. Its quartiles are those of the wavenumbers among which its kinetic energy along that axis is shared once all atoms move. Inside the host's bands these are rough, since they rest mostly on the perfect crystal's force constants, and are no sharp lines. A small v is a vacancy.", "notes": ["In the run with a net spin of 2 μB the energy stopped changing before the density was self-consistent, so that energy is rough.", "It may have further local modes, whose calculation didn't settle."], "structure_in_r²SCAN": {"shape": "One P lies on a 4-fold site of In, with 3 P at 2.27 Å. One H lies between the sites, with 1 P at 1.42 Å. Those two atoms are 4.69 Å apart.", "point_group": "C3v", "atoms_Å": {"P#1": "0.000 0.000 0.000", "H#2": "2.709 2.707 2.708", "P#3": "1.887 1.885 1.886", "P#4": "-1.339 -1.340 1.259", "P#5": "-1.339 1.259 -1.340", "P#6": "1.259 -1.340 -1.339", "In#7": "2.908 0.051 -2.886", "In#8": "-0.046 -2.921 -2.920", "P#9": "4.527 1.501 4.526", "In#10": "-2.920 -0.048 -2.920", "P#11": "-1.459 1.495 4.450", "P#12": "-1.459 4.449 1.496", "P#13": "4.451 1.495 -1.460", "In#14": "-2.920 -2.921 -0.047"}, "largest_force_left_eV/Å": 0.006}, "electrons_in_r²SCAN": {"net_spin_μB": 0, "least_gap_within_one_spin_at_the_k_point_eV": 1.45, "energies_of_other_net_spins_above_it_unrelaxed_with_64_sites_and_one_k_point_eV": {"2 μB": 1.62}}, "top_of_the_host's_phonon_bands_in_r²SCAN": "341 cm⁻¹, from the force constants of a perfect cell of 216 sites. Those lack the long-range field of the longest longitudinal optical waves, which may lie higher, or in a gap. Without that field a gap among the optical bands can also close, and a mode in it then isn't listed.", "local_modes": [{"r²SCAN_wavenumber_cm⁻¹": 2335, "degeneracy": 1, "lies": "584% above the host's phonon bands", "motion": "It mainly stretches P#3–H#2.", "shares_of_its_kinetic_energy": {"H#2": 0.97, "P#3": 0.03}, "moves_for_a_longest_of_1": {"H#2": "0.58 0.58 0.58"}, "changes_of_bonds_with_those_moves": {"H#2–P#3": 1.03}, "direction_of_H#2's_move": "0° from a ⟨111⟩ direction", "isotopes_in_r²SCAN": [{"change": "D in place of H at H#2", "wavenumber_cm⁻¹": 1674, "shift_cm⁻¹": -660.5, "ratio_of_H's_to_D's": 1.394}], "anharmonic_in_r²SCAN": {"fundamental_cm⁻¹": 2240, "change_from_the_harmonic_%": -4.1, "first_overtone_cm⁻¹": 4388, "fundamental_with_D_cm⁻¹": 1626, "ratio_of_H's_to_D's": 1.378, "change_in_P#3–H#2_in_Å_and_energy_in_eV": ["-0.310 1.635", "-0.155 0.307", "0.000 0.000", "0.155 0.182", "0.310 0.572", "0.464 1.028"]}, "by_method_with_64_sites_and_one_k_point_cm⁻¹": {"r²SCAN": 2324, "HSE06": 2335, "PBEsol": 2175, "RPBE": 2232}, "methods'_range_as_%_of_their_mean": 7.1}, {"r²SCAN_wavenumber_cm⁻¹": 745, "degeneracy": 2, "split_in_this_cell_into_cm⁻¹": [745, 744], "lies": "118% above the host's phonon bands", "motion": "H#2 moves across its bond to P#3: a bend, or wag.", "shares_of_its_kinetic_energy": {"H#2": 0.98}, "isotopes_in_r²SCAN": [{"change": "D in place of H at H#2", "wavenumber_cm⁻¹": 534, "shift_cm⁻¹": -211.0, "ratio_of_H's_to_D's": 1.395}], "by_method_with_64_sites_and_one_k_point_cm⁻¹": {"r²SCAN": 731, "HSE06": 738, "PBEsol": 682, "RPBE": 709}, "methods'_range_as_%_of_their_mean": 7.9}, {"r²SCAN_wavenumber_cm⁻¹": 380, "degeneracy": 2, "split_in_this_cell_into_cm⁻¹": [380, 379], "lies": "11% above the host's phonon bands", "shares_of_its_kinetic_energy": {"P#1": 0.46, "P#6": 0.18, "P#4": 0.16, "P#5": 0.16}, "by_method_with_64_sites_and_one_k_point_cm⁻¹": {"r²SCAN": 382, "HSE06": 399, "PBEsol": 373, "RPBE": 382}, "methods'_range_as_%_of_their_mean": 6.6}, {"r²SCAN_wavenumber_cm⁻¹": 372, "degeneracy": 1, "lies": "9% above the host's phonon bands", "shares_of_its_kinetic_energy": {"P#1": 0.33, "P#5": 0.21, "P#4": 0.2, "P#6": 0.19}, "moves_for_a_longest_of_1": {"P#1": "0.62 0.56 0.55", "H#2": "-0.05 0.00 -0.04", "P#3": "-0.06 0.00 -0.05", "P#4": "-0.55 -0.54 -0.14", "P#5": "-0.57 -0.17 -0.54", "P#6": "-0.17 -0.52 -0.52", "In#8": "0.05 0.05 0.05", "P#9": "0.05 -0.03 0.05", "In#10": "0.05 0.04 0.05", "P#11": "-0.04 0.04 0.03", "P#12": "-0.03 0.04 0.03", "P#13": "0.06 0.05 -0.03", "In#14": "0.05 0.05 0.04"}, "changes_of_bonds_with_those_moves": {"P#1–P#5": 0.94, "P#1–P#4": 0.95, "P#1–P#6": 0.83}, "direction_of_P#1's_move": "3° from a ⟨111⟩ direction"}, {"r²SCAN_wavenumber_cm⁻¹": 352, "degeneracy": 2, "split_in_this_cell_into_cm⁻¹": [352, 351], "lies": "3% above the host's phonon bands, but so near them that the longest longitudinal optical waves, which the cell lacks, may reach it", "motion": "It's mostly a motion of other atoms, with under a tenth of its kinetic energy on H#2 and P#1.", "shares_of_its_kinetic_energy": {"P#3": 0.44, "P#11": 0.04, "P#12": 0.04, "P#13": 0.04, "P#9": 0.04}}, {"r²SCAN_wavenumber_cm⁻¹": 280, "degeneracy": 2, "split_in_this_cell_into_cm⁻¹": [281, 280], "lies": "in the gap between the host's phonon bands, from 179 to 295 cm⁻¹", "motion": "It's mostly a motion of other atoms, with under a tenth of its kinetic energy on H#2 and P#1.", "shares_of_its_kinetic_energy": {"P#4": 0.28, "P#6": 0.22, "P#5": 0.21}}, {"r²SCAN_wavenumber_cm⁻¹": 260, "degeneracy": 1, "lies": "in the gap between the host's phonon bands, from 179 to 295 cm⁻¹", "motion": "It's mostly a motion of other atoms, with under a tenth of its kinetic energy on H#2 and P#1.", "shares_of_its_kinetic_energy": {"P#6": 0.3, "P#5": 0.3, "P#4": 0.28}, "moves_for_a_longest_of_1": {"P#4": "0.67 -0.69 0.03", "P#5": "-0.67 0.08 0.71", "P#6": "-0.01 0.68 -0.73", "In#7": "-0.05 -0.07 0.06", "P#12": "-0.05 0.00 0.01", "P#13": "0.00 0.00 -0.06"}}, {"r²SCAN_wavenumber_cm⁻¹": 211, "degeneracy": 1, "lies": "in the gap between the host's phonon bands, from 179 to 295 cm⁻¹", "shares_of_its_kinetic_energy": {"P#1": 0.51, "P#4": 0.08, "P#6": 0.07, "P#5": 0.07, "In#14": 0.06, "In#8": 0.06, "In#10": 0.05}, "moves_for_a_longest_of_1": {"P#1": "0.57 0.59 0.57", "H#2": "-0.09 -0.09 -0.09", "P#3": "-0.11 -0.11 -0.11", "P#4": "0.27 0.28 0.05", "P#5": "0.25 0.05 0.26", "P#6": "0.04 0.27 0.26", "In#8": "-0.04 -0.12 -0.12", "In#10": "-0.11 -0.04 -0.11", "P#13": "0.05 0.02 -0.03", "In#14": "-0.12 -0.13 -0.04"}, "direction_of_P#1's_move": "1° from a ⟨111⟩ direction"}, {"r²SCAN_wavenumber_cm⁻¹": 188, "degeneracy": 2, "split_in_this_cell_into_cm⁻¹": [189, 187], "lies": "in the gap between the host's phonon bands, from 179 to 295 cm⁻¹", "shares_of_its_kinetic_energy": {"P#1": 0.22, "P#5": 0.09, "P#6": 0.09, "P#4": 0.09, "In#10": 0.04, "In#14": 0.04, "In#8": 0.04, "In#7": 0.04}}], "light_atoms_in_r²SCAN": [{"atom": "H#2", "neighbours_Å": {"P#3": 1.424}, "principal_axes": [{"axis": "-0.58 -0.58 -0.58", "force_constant_eV/Å²": 19.6, "own_wavenumber_cm⁻¹": 2303, "quartiles_cm⁻¹": [2340, 2340, 2340]}, {"axis": "-0.76 0.13 0.64", "force_constant_eV/Å²": 2.02, "own_wavenumber_cm⁻¹": 739, "quartiles_cm⁻¹": [750, 750, 750]}, {"axis": "0.29 -0.81 0.51", "force_constant_eV/Å²": 2.02, "own_wavenumber_cm⁻¹": 738, "quartiles_cm⁻¹": [740, 740, 740]}], "harmonic_zero_point_energy_saved_by_D_meV": 68}, {"atom": "P#1", "neighbours_Å": {"P#5": 2.275, "P#4": 2.275, "P#6": 2.275}, "principal_axes": [{"axis": "0.07 0.67 -0.74", "force_constant_eV/Å²": 9.74, "own_wavenumber_cm⁻¹": 292, "quartiles_cm⁻¹": [190, 290, 380]}, {"axis": "0.82 -0.46 -0.34", "force_constant_eV/Å²": 9.73, "own_wavenumber_cm⁻¹": 292, "quartiles_cm⁻¹": [190, 290, 380]}, {"axis": "-0.57 -0.58 -0.58", "force_constant_eV/Å²": 8.36, "own_wavenumber_cm⁻¹": 271, "quartiles_cm⁻¹": [210, 210, 370]}]}], "bonds_by_method_with_64_sites_and_one_k_point_Å": {"H#2–P#3": {"r²SCAN": 1.426, "HSE06": 1.427, "PBEsol": 1.451, "RPBE": 1.44}, "mean from P#1 to P#5, P#4 and P#6": {"r²SCAN": 2.275, "HSE06": 2.273, "PBEsol": 2.283, "RPBE": 2.276}}, "host_crystal": {"primitive_cell_Å": ["2.9534 -2.9534 0.0000", "-2.9534 0.0000 -2.9533", "2.9534 2.9534 0.0000"], "supercell_matrices": {"64 sites": [[-2, -4, -2], [-2, 0, 2], [-2, 0, -2]]}}, "run_times": ["r²SCAN relaxation, force constants and local modes, in VASP, in the small cell, on a 2×2×2 k-mesh (65 atoms): 16,581 s on 32 vCPUs (AMD EPYC).", "r²SCAN relaxation and displacements, in VASP, in the small cell (65 atoms): 943 s on 16 vCPUs (AMD EPYC).", "HSE06 relaxation and displacements, in VASP, in the small cell (65 atoms): 3,642 s on 32 vCPUs (AMD EPYC).", "PBEsol relaxation and displacements, in VASP, in the small cell (65 atoms): 525 s on 16 vCPUs (Intel Xeon).", "RPBE relaxation and displacements, in VASP, in the small cell (65 atoms): 487 s on 16 vCPUs (Intel Xeon).", "r²SCAN single point at another spin, in VASP, in the small cell (65 atoms): 273 s on 16 vCPUs (AMD EPYC)."]}